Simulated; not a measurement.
{"material": "Fm-3m SrS(100) on Pbca PdSe₂(001)", "family": "junctions of semiconductors and insulators", "design": {"substrate": "PdSe2", "film": "SrS", "fit": 1}, "method": "One abrupt interface between two stoichiometric slabs in vacuum, at 0 K, with the film strained to the substrate. Indices are on the axes of each space group's standard setting. Each crystal was relaxed beforehand in r²SCAN+rVV10 in VASP. The learned potential PET-MAD ranked its faces and endings, and with D3 chose the arrangement, and but for magnetic metals and some other magnets set the film's thinning and inner displacements and each slab's far face, which DFT holds as they are. r²SCAN+rVV10 in our DFT code (PAW, 480 eV, dipole correction) relaxed up to 6 Å on each side of the interface, and the same atoms of each slab alone, for up to three pairs of endings. The values are those of the pair with the highest work of separation less the cost of its two cuts, which is the potential's less what the bare slabs gain in DFT. Band edges are those of the unstrained bulk crystals in HSE06, plus any spin–orbit shift, lined up by the atoms' potentials in each slab's middle, and followed to the interface along any field there. The spin–orbit shifts of PdSe₂ are HSE06's own, on that build. They're how far the whole zone's edges move, against the mean potential, when the coupling is turned on. The spin–orbit shifts of SrS are from r²SCAN in VASP.", "check_against_measurements": {"summary": "The valence offsets were compared with published measurements on 103 pairs, whatever face was measured, and the conduction offsets on 40, many of them derived from measured gaps. They were 0.91 and 0.93 eV off (root mean square). Half of the valence offsets were within 0.38 eV, but 19 missed by over 1 eV, and the worst by 3.9 eV. Sorted afterwards, those with a face that is said to be made neutral by a partly filled plane, or with a warning of a field, did no better than predicting no change, and those with a gap of over 6 eV were about 1.2 eV off. The work and the dipole are unchecked. About a fifth of the library was added after this comparison: most of its magnets, ordered alloys and semimetals, every crystal of over 24 atoms, and those with Pr, Nd or a noble gas.", "properties": {"valence offset": {"bar": "missed, with a mean error in a change of 0.92 eV, against a bar of 0.35 and 1.76 for predicting no change", "least_change_taken_as_resolved": "0.95 eV"}, "conduction offset": {"bar": "missed, with a mean error in a change of 0.70 eV, against a bar of 0.35 and 1.42 for predicting no change", "least_change_taken_as_resolved": "0.95 eV"}}}, "known_limit": "Our DFT code often warns that a k-mesh, which is shifted off Γ, lacks the crystal's symmetry. For 107 bulk crystals with that warning, the HSE06 gaps were within 0.1 eV of VASP's. Its effect on the slabs is untested.", "warnings": ["Nothing tests how far the two crystals would react in time, or whether this interface could be grown. Other faces, endings or oxygen contents can give very different values."], "caution": "Some of these results are doubtful; see the notes after them.", "substrate": {"formula": "PdSe2", "space_group": "Pbca", "lattice_lengths_A": [5.777, 5.901, 7.745], "face": "(001)", "cells_in_the_ending": 1, "outer_planes_before_relaxing": "Se₂, Pd₂ at 0.7 Å, Se₂ at 1.4 Å", "on_the_relaxed_bare_face": "each element's outermost atom lies at a depth of 0.0 Å for Se and 0.8 Å for Pd", "hse06_gap_eV": 0.6, "r2scan_rvv10_gap_without_spin_orbit_coupling_eV": 0.07, "spin_orbit_coupling_included": true, "bare_ionisation_energy_eV": 5.09, "bare_electron_affinity_eV": 4.49}, "film": {"formula": "SrS", "space_group": "Fm-3m", "lattice_lengths_A": [6.025, 6.025, 6.025], "face": "(100)", "cells_in_the_ending": 1, "outer_planes_before_relaxing": "SrS, SrS at 3.0 Å", "on_the_relaxed_bare_face": "each element's outermost atom lies at a depth of 0.0 Å for S and 0.0 Å for Sr", "note": "The lattice lengths are the unstrained crystal's, and the bare levels the strained film's.", "hse06_gap_eV": 3.42, "r2scan_rvv10_gap_without_spin_orbit_coupling_eV": 2.86, "spin_orbit_coupling_included": true, "bare_ionisation_energy_eV": 4.95, "bare_electron_affinity_eV": 1.54}, "fit": "2 cells of SrS(100) on 1 of PdSe₂(001), with [010] along [100], in 34.1 Å² and 60 atoms; the film is strained by −2.1% and −4.1% in the plane and +1.1% along its normal", "values": {"valence_offset_eV": -0.3, "conduction_offset_eV": 2.52, "work_of_separation_J_per_m2": 0.43, "shortest_distance_across_A": 3.25, "interface_dipole_eV": -0.43, "alignment": "straddling (type I), with the lower conduction edge in PdSe₂ and the higher valence edge in PdSe₂"}, "standard_errors": {}, "definitions": {"valence_offset_eV": "The film's valence edge less the substrate's.", "conduction_offset_eV": "The film's conduction edge less the substrate's.", "work_of_separation_J_per_m2": "The energy to part the interface into two relaxed slabs, with the film still strained.", "shortest_distance_across_A": "The shortest distance between an atom of the substrate and one of the film.", "interface_dipole_eV": "How far joining raises the film's levels against the substrate's, from where a common vacuum level puts them."}, "search": ["the learned potential PET-MAD, with D3's dispersion, relaxed 32 placings, and has a work of separation of 0.55 J/m² for this one", "PdSe₂ ends, before relaxing and in one cell of its face, in Se₂, Pd₂ at 0.7 Å, Se₂ at 1.4 Å", "SrS ends, before relaxing and in one cell of its face, in SrS, SrS at 3.0 Å"], "other_endings": [], "bonding": "shortest distance across 3.25 Å (Sr–Se, the film's atom first); contacts within 1.17 times their covalent radii and 0.7 Å of both atoms' shortest: Sr–Se 5.9 per nm² at 3.25 Å", "structure": {"cell_A": [[5.777, 0.0, 0.0], [0.0, 5.901, 0.0], [0.0, 0.0, 53.76]], "symbols": "Se Se Pd Pd Se Se Se Se Pd Pd Se Se Se Se Pd Pd Se Se Se Se Pd Pd Se Se Se Se Pd Pd Se Se Se Se Pd Pd Se Se Sr S Sr S Sr S Sr S Sr S Sr S Sr S Sr S Sr S Sr S Sr S Sr S", "substrate_atoms": 36, "positions_from_the_learned_potential_A": [[5.14, 5.23, 7.36], [3.53, 2.28, 7.36], [2.92, 0.04, 8.14], [5.75, 2.99, 8.15], [0.64, 0.72, 8.8], [2.25, 3.67, 8.8], [3.53, 0.69, 11.17], [5.13, 3.64, 11.17], [0.0, 0.0, 11.87], [2.89, 2.95, 11.87], [2.24, 5.2, 12.6], [0.65, 2.25, 12.6], [5.13, 5.2, 15.02], [3.53, 2.25, 15.02], [2.89, 0.0, 15.75], [0.0, 2.95, 15.75], [0.65, 0.7, 16.47], [2.24, 3.65, 16.47], [3.53, 0.7, 18.9], [5.13, 3.65, 18.9], [0.0, 0.0, 19.62], [2.89, 2.95, 19.62], [2.24, 5.2, 20.34], [0.65, 2.25, 20.34], [5.13, 5.2, 22.77], [3.53, 2.25, 22.77], [2.89, 0.0, 23.49], [0.0, 2.95, 23.49], [0.64, 0.69, 24.2], [2.24, 3.64, 24.2], [3.55, 0.75, 26.61], [5.12, 3.7, 26.61], [0.0, 0.05, 27.3], [2.88, 3.0, 27.3], [2.23, 5.24, 28.0], [0.66, 2.29, 28.01], [2.89, 2.16, 46.36], [0.01, 2.16, 46.4], [2.89, 5.11, 43.38], [2.89, 2.16, 43.36], [2.89, 2.16, 40.33], [2.89, 5.11, 40.33], [2.89, 5.11, 37.29], [2.89, 2.16, 37.29], [2.89, 2.16, 34.2], [2.89, 5.11, 34.27], [2.91, 5.11, 31.18], [2.89, 2.16, 31.25], [0.01, 5.11, 46.36], [2.9, 5.11, 46.4], [0.01, 2.16, 43.38], [0.01, 5.11, 43.36], [0.0, 5.11, 40.33], [0.0, 2.16, 40.33], [0.0, 2.16, 37.29], [0.0, 5.11, 37.29], [0.01, 5.11, 34.21], [0.0, 2.16, 34.28], [5.77, 2.16, 31.2], [0.01, 5.11, 31.25]], "relaxed_positions_A": [[5.14, 5.23, 7.36], [3.53, 2.28, 7.36], [2.92, 0.04, 8.14], [5.75, 2.99, 8.15], [0.64, 0.72, 8.8], [2.25, 3.67, 8.8], [3.53, 0.69, 11.17], [5.13, 3.64, 11.17], [0.0, 0.0, 11.87], [2.89, 2.95, 11.87], [2.24, 5.2, 12.6], [0.65, 2.25, 12.6], [5.13, 5.2, 15.02], [3.53, 2.25, 15.02], [2.89, 0.0, 15.75], [0.0, 2.95, 15.75], [0.65, 0.7, 16.47], [2.24, 3.65, 16.47], [3.53, 0.7, 18.9], [5.13, 3.65, 18.9], [0.0, 0.0, 19.62], [2.89, 2.95, 19.62], [2.24, 5.2, 20.34], [0.65, 2.25, 20.34], [5.13, 5.2, 22.77], [3.53, 2.25, 22.77], [2.89, 0.0, 23.49], [0.0, 2.95, 23.49], [0.65, 0.7, 24.21], [2.24, 3.65, 24.21], [3.55, 0.73, 26.64], [5.12, 3.68, 26.64], [-0.0, 0.02, 27.34], [2.89, 2.97, 27.34], [2.23, 5.21, 28.05], [0.66, 2.26, 28.05], [2.9, 2.17, 46.32], [0.01, 2.18, 46.37], [2.9, 5.13, 43.35], [2.9, 2.18, 43.33], [2.89, 2.17, 40.3], [2.89, 5.12, 40.3], [2.89, 5.12, 37.25], [2.89, 2.17, 37.25], [2.89, 2.17, 34.2], [2.9, 5.12, 34.22], [2.91, 5.13, 31.23], [2.88, 2.18, 31.16], [0.01, 5.12, 46.32], [2.9, 5.13, 46.37], [0.01, 2.18, 43.35], [0.01, 5.13, 43.33], [0.0, 5.12, 40.3], [0.0, 2.17, 40.3], [0.0, 2.17, 37.25], [0.0, 5.12, 37.25], [0.01, 5.12, 34.2], [0.0, 2.17, 34.22], [5.77, 2.18, 31.23], [0.02, 5.13, 31.16]], "largest_force_eV_per_A": 0.038}, "notes_on_the_results": {"warnings": ["The comparison with measurements had no search of the whole zone, and took every spin–orbit shift from r²SCAN, so it doesn't test how the edges of PdSe₂ are found here."]}, "run_times": ["structure search with the learned potential PET-MAD and D3 (60 atoms): 172 s on 16 vCPUs (AMD EPYC).", "r²SCAN+rVV10 potentials and edges of a bulk crystal in our DFT code, 2 runs (2 to 12 atoms): 4 to 7 s each on 16 vCPUs (AMD EPYC).", "HSE06 band edges of a bulk crystal in our DFT code, 2 runs (2 to 12 atoms): 4 to 19 s each on 16 vCPUs (AMD EPYC).", "r²SCAN+rVV10 relaxation of a slab in our DFT code, 3 runs (24 to 60 atoms): 42 to 531 s each on 16 vCPUs (Intel Xeon).", "r²SCAN+rVV10 single point of a slab in our DFT code, 3 runs (24 to 60 atoms): 16 to 89 s each on 16 vCPUs (Intel Xeon).", "HSE06 band edges of PdSe₂, at listed points and over the zone, in our DFT code (12 atoms): 21 s on 16 vCPUs (AMD EPYC).", "HSE06 band edges of PdSe₂ over the zone, without and with spin–orbit coupling, each started from r²SCAN, in our DFT code (12 atoms): 339 s on 16 vCPUs (Intel Xeon).", "HSE06 band edges of SrS, at listed points and over the zone, in our DFT code (2 atoms): 5 s on 16 vCPUs (AMD EPYC)."]}